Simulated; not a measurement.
{"series": "Clusters of 3 atoms on α-cristobalite SiO₂(101) with 4.9 single silanols per nm²", "what_changes": "the metal", "about": "These values are gathered from the members' own records, and the series may have further members that aren't given here. A pair of members is compared in the methods that have both. The methods disagree on it if two put it in opposite orders, each by more than any stated margin, and it's otherwise too close to tell if one is within that margin. Signs are counted likewise. A percentage is null where the mean size is within the margin. Agreement between methods doesn't show that they're right.", "quantities": [{"quantity": "heaped less flat, for the whole cluster (positive if flat is lower), in eV", "methods_and_checks": ["Slab DFT in our DFT code, on the lowest flat and heaped clusters that a search with learned potentials and DFT found. Each semilocal method relaxed those, and any hybrid's or VASP's values are single points. A positive binding is a gain. One that breaks or much stretches a bond of the slab counts as reacted, and is used only where no other was found, or where most clusters react. A cluster is heaped if an atom sits on top of others, or stands over 1.2 Å above one and clearly further from the slab, so an upright one counts. Any other is called flat, and can be tilted, puckered or even three-dimensional. Either may be a saddle. This method missed our own marks against measurements. In r²SCAN+rVV10, dimers' binding on metals had a median error of 47% (0.09 eV; always guessing the measured median gives 34%), too strong in 6 of 14, with the right sign in 10 of 11 changes over 0.1 eV. Lone atoms' binding, nearly all on metals, had a median error of 26% (0.53 eV; always guessing the measured median gives 15%), too strong in 21 of 26, with the right sign in 48 of 62 changes over 0.1 eV. Whether the flat cluster of six is the lower gave the observed wetting in 50 of 59 pairs, and wrongly said 'wets' in 9 and 'does not wet' in 0, while guessing that metals alone are wetted gets 50. No nitride, silica or passivated face was among these. The search can miss a form's lowest cluster, and the slab, its mesh or a sheet's cell can be too small. A search of twice the effort from another seed, on 25 random pairs whose surface mostly stays intact, ended over 0.1 eV lower for 8 of 129 structures and as much higher for 1 (by at most 1.2 eV, or 11% of that one's binding against free atoms). It found 6 forms that the first hadn't, and missed 3. With a denser mesh (and a metal one layer thicker) or a wider sheet, the binding per atom of 12 clusters of four against free atoms moved by at most 0.09 eV (2%). Heaped less flat moved by at most 0.11 eV (10% of its mean size), but for one case whose new search missed the lowest heap, by 2.0 eV."], "members": [{"member": "Ag", "note": "Its own record lists doubts.", "r²SCAN+rVV10": -0.02, "PBEsol": -0.1, "rev-vdW-DF2": -0.05}, {"member": "Al", "note": "A reacted structure lies 2.1 eV lower in r²SCAN+rVV10. Its own record lists doubts.", "r²SCAN+rVV10": -0.2, "PBEsol": -0.25, "rev-vdW-DF2": -0.22}, {"member": "Au", "note": "Its flat form's atoms differ in height by 1.3 Å, so that form isn't a level layer. Its own record lists doubts.", "r²SCAN+rVV10": -0.05, "PBEsol": -0.24, "rev-vdW-DF2": -0.1}, {"member": "Co", "note": "A reacted structure lies 2.0 eV lower in r²SCAN+rVV10. Its own record lists doubts.", "r²SCAN+rVV10": -0.09, "PBEsol": -0.14, "rev-vdW-DF2": -0.3}, {"member": "Cu", "note": "Its own record lists doubts.", "r²SCAN+rVV10": 0.19, "PBEsol": 0.12, "rev-vdW-DF2": 0.16}, {"member": "Fe", "note": "A reacted structure lies 1.5 eV lower in r²SCAN+rVV10. Its own record lists doubts.", "r²SCAN+rVV10": -0.02, "PBEsol": -0.05, "rev-vdW-DF2": -0.03}, {"member": "In", "note": "Its own record lists doubts.", "r²SCAN+rVV10": 0.07, "PBEsol": -0.01, "rev-vdW-DF2": 0.09}, {"member": "Ir", "note": "A reacted structure lies 0.4 eV lower in r²SCAN+rVV10. Its own record lists doubts.", "r²SCAN+rVV10": -0.28, "PBEsol": -0.19, "rev-vdW-DF2": -0.32}, {"member": "Mg", "note": "Its own record lists doubts.", "r²SCAN+rVV10": 0.1, "PBEsol": 0.05, "rev-vdW-DF2": 0.13}, {"member": "Mn", "note": "A reacted structure lies 2.0 eV lower in r²SCAN+rVV10. Its own record lists doubts.", "r²SCAN+rVV10": 0.18, "PBEsol": -0.37, "rev-vdW-DF2": 0.17}, {"member": "Mo", "note": "Its flat form's atoms differ in height by 1.0 Å, so that form isn't a level layer. A reacted structure lies 2.3 eV lower in r²SCAN+rVV10. Its own record lists doubts.", "r²SCAN+rVV10": 0.13, "PBEsol": 0.34, "rev-vdW-DF2": 0.21}, {"member": "Nb", "note": "A reacted structure lies 4.2 eV lower in r²SCAN+rVV10. Its own record lists doubts.", "r²SCAN+rVV10": 0.72, "PBEsol": 0.79, "rev-vdW-DF2": 0.57}, {"member": "Ni", "note": "Its flat form's atoms differ in height by 1.1 Å, so that form isn't a level layer. A reacted structure lies 1.7 eV lower in r²SCAN+rVV10. Its own record lists doubts.", "r²SCAN+rVV10": 0.0, "PBEsol": 0.06, "rev-vdW-DF2": 0.01}, {"member": "Pd", "note": "Its flat form's atoms differ in height by 1.6 Å, so that form isn't a level layer. A reacted structure lies 0.5 eV lower in r²SCAN+rVV10. Its own record lists doubts.", "r²SCAN+rVV10": -0.08, "rev-vdW-DF2": -0.12}, {"member": "Re", "note": "Its flat form's atoms differ in height by 1.4 Å, so that form isn't a level layer. A reacted structure lies 2.2 eV lower in r²SCAN+rVV10. Its own record lists doubts.", "r²SCAN+rVV10": 0.17, "PBEsol": 0.19, "rev-vdW-DF2": 0.11}, {"member": "Rh", "note": "Its flat form's atoms differ in height by 1.6 Å, so that form isn't a level layer. A reacted structure lies 0.6 eV lower in r²SCAN+rVV10. Its own record lists doubts.", "r²SCAN+rVV10": -0.21, "PBEsol": -0.21, "rev-vdW-DF2": -0.24}, {"member": "Ru", "note": "Its flat form's atoms differ in height by 1.3 Å, so that form isn't a level layer. A reacted structure lies 1.1 eV lower in r²SCAN+rVV10. Its own record lists doubts.", "r²SCAN+rVV10": -0.27, "PBEsol": 0.1}, {"member": "Sb", "note": "Its flat form's atoms differ in height by 1.0 Å, so that form isn't a level layer.", "r²SCAN+rVV10": 0.1, "PBEsol": 0.06, "rev-vdW-DF2": 0.08}, {"member": "Sn", "note": "Its flat form's atoms differ in height by 1.4 Å, so that form isn't a level layer. Its own record lists doubts.", "r²SCAN+rVV10": 0.08, "PBEsol": -0.01, "rev-vdW-DF2": 0.07}, {"member": "Ti", "note": "Its flat form's atoms differ in height by 1.1 Å, so that form isn't a level layer. A reacted structure lies 6.3 eV lower in r²SCAN+rVV10. Its own record lists doubts.", "r²SCAN+rVV10": 0.85, "PBEsol": 0.8, "rev-vdW-DF2": 0.79}, {"member": "W", "note": "Its flat form's atoms differ in height by 1.2 Å, so that form isn't a level layer. A reacted structure lies 4.4 eV lower in r²SCAN+rVV10. In PBEsol and rev-vdW-DF2 a structure is from another search. Its own record lists doubts.", "r²SCAN+rVV10": -0.11, "PBEsol": -0.44, "rev-vdW-DF2": -0.39}], "agreement": {"margin": 0.05, "all methods": {"on_each_member's_sign": {"agree": 12, "disagree": 2, "too_close_to_tell": 7}, "on_each_pair's_order": {"agree": 131, "disagree": 33, "too_close_to_tell": 45}}, "PBEsol against r²SCAN+rVV10": {"on_each_member's_sign": {"agree": 11, "disagree": 2, "too_close_to_tell": 7}, "on_each_pair's_order": {"agree": 122, "disagree": 29, "too_close_to_tell": 39}, "mean_difference": -0.042, "mean_absolute_difference_as_percent_of_the_mean_size": 64.6, "mean_absolute_difference_in_changes_between_members_as_percent_of_their_mean_size": 63.9}, "rev-vdW-DF2 against r²SCAN+rVV10": {"on_each_member's_sign": {"agree": 16, "disagree": 0, "too_close_to_tell": 4}, "on_each_pair's_order": {"agree": 151, "disagree": 5, "too_close_to_tell": 34}, "mean_difference": -0.0455, "mean_absolute_difference_as_percent_of_the_mean_size": 32.6, "mean_absolute_difference_in_changes_between_members_as_percent_of_their_mean_size": 29.1}}}, {"quantity": "binding per atom, against lone adatoms, in eV", "methods_and_checks": ["Slab DFT in our DFT code, on the lowest flat and heaped clusters that a search with learned potentials and DFT found. Each semilocal method relaxed those, and any hybrid's or VASP's values are single points. A positive binding is a gain. One that breaks or much stretches a bond of the slab counts as reacted, and is used only where no other was found, or where most clusters react. A cluster is heaped if an atom sits on top of others, or stands over 1.2 Å above one and clearly further from the slab, so an upright one counts. Any other is called flat, and can be tilted, puckered or even three-dimensional. Either may be a saddle. This method missed our own marks against measurements. In r²SCAN+rVV10, dimers' binding on metals had a median error of 47% (0.09 eV; always guessing the measured median gives 34%), too strong in 6 of 14, with the right sign in 10 of 11 changes over 0.1 eV. Lone atoms' binding, nearly all on metals, had a median error of 26% (0.53 eV; always guessing the measured median gives 15%), too strong in 21 of 26, with the right sign in 48 of 62 changes over 0.1 eV. Whether the flat cluster of six is the lower gave the observed wetting in 50 of 59 pairs, and wrongly said 'wets' in 9 and 'does not wet' in 0, while guessing that metals alone are wetted gets 50. No nitride, silica or passivated face was among these. The search can miss a form's lowest cluster, and the slab, its mesh or a sheet's cell can be too small. A search of twice the effort from another seed, on 25 random pairs whose surface mostly stays intact, ended over 0.1 eV lower for 8 of 129 structures and as much higher for 1 (by at most 1.2 eV, or 11% of that one's binding against free atoms). It found 6 forms that the first hadn't, and missed 3. With a denser mesh (and a metal one layer thicker) or a wider sheet, the binding per atom of 12 clusters of four against free atoms moved by at most 0.09 eV (2%). Heaped less flat moved by at most 0.11 eV (10% of its mean size), but for one case whose new search missed the lowest heap, by 2.0 eV."], "members": [{"member": "Ag", "note": "Its own record lists doubts.", "r²SCAN+rVV10": 0.95, "PBEsol": 1.08, "rev-vdW-DF2": 0.96}, {"member": "Al", "note": "A reacted structure lies 2.1 eV lower in r²SCAN+rVV10. Its own record lists doubts.", "r²SCAN+rVV10": 1.04, "PBEsol": 1.02, "rev-vdW-DF2": 0.89}, {"member": "Au", "note": "Its flat form's atoms differ in height by 1.3 Å, so that form isn't a level layer. Its own record lists doubts.", "r²SCAN+rVV10": 1.29, "PBEsol": 1.34, "rev-vdW-DF2": 1.25}, {"member": "Co", "note": "A reacted structure lies 2.0 eV lower in r²SCAN+rVV10. Its own record lists doubts.", "r²SCAN+rVV10": 1.05, "PBEsol": 1.82, "rev-vdW-DF2": 1.59}, {"member": "Cu", "note": "Its own record lists doubts.", "r²SCAN+rVV10": 1.16, "PBEsol": 1.22, "rev-vdW-DF2": 1.13}, {"member": "Fe", "note": "A reacted structure lies 1.5 eV lower in r²SCAN+rVV10. Its own record lists doubts.", "r²SCAN+rVV10": 1.07, "PBEsol": 1.66, "rev-vdW-DF2": 1.43}, {"member": "In", "note": "Its own record lists doubts.", "r²SCAN+rVV10": 0.59, "PBEsol": 0.66, "rev-vdW-DF2": 0.58}, {"member": "Ir", "note": "A reacted structure lies 0.4 eV lower in r²SCAN+rVV10. Its own record lists doubts.", "r²SCAN+rVV10": 2.17, "PBEsol": 1.98, "rev-vdW-DF2": 2.17}, {"member": "Mg", "note": "Its own record lists doubts.", "r²SCAN+rVV10": 0.26, "PBEsol": 0.2, "rev-vdW-DF2": 0.14}, {"member": "Mn", "note": "A reacted structure lies 2.0 eV lower in r²SCAN+rVV10. Its own record lists doubts.", "r²SCAN+rVV10": 0.57, "PBEsol": 0.76, "rev-vdW-DF2": 0.53}, {"member": "Mo", "note": "Its flat form's atoms differ in height by 1.0 Å, so that form isn't a level layer. A reacted structure lies 2.3 eV lower in r²SCAN+rVV10. Its own record lists doubts.", "r²SCAN+rVV10": 1.57, "PBEsol": 2.83, "rev-vdW-DF2": 2.58}, {"member": "Nb", "note": "A reacted structure lies 4.2 eV lower in r²SCAN+rVV10. Its own record lists doubts.", "r²SCAN+rVV10": 2.17, "PBEsol": 3.1, "rev-vdW-DF2": 2.85}, {"member": "Ni", "note": "Its flat form's atoms differ in height by 1.1 Å, so that form isn't a level layer. A reacted structure lies 1.7 eV lower in r²SCAN+rVV10. Its own record lists doubts.", "r²SCAN+rVV10": 0.97, "PBEsol": 0.69, "rev-vdW-DF2": 0.86}, {"member": "Pd", "note": "Its flat form's atoms differ in height by 1.6 Å, so that form isn't a level layer. A reacted structure lies 0.5 eV lower in r²SCAN+rVV10. Its own record lists doubts.", "r²SCAN+rVV10": 0.52, "PBEsol": 0.38, "rev-vdW-DF2": 0.59}, {"member": "Re", "note": "Its flat form's atoms differ in height by 1.4 Å, so that form isn't a level layer. A reacted structure lies 2.2 eV lower in r²SCAN+rVV10. Its own record lists doubts.", "r²SCAN+rVV10": 2.48, "PBEsol": 3.31, "rev-vdW-DF2": 2.98}, {"member": "Rh", "note": "Its flat form's atoms differ in height by 1.6 Å, so that form isn't a level layer. A reacted structure lies 0.6 eV lower in r²SCAN+rVV10. Its own record lists doubts.", "r²SCAN+rVV10": 1.21, "PBEsol": 1.29, "rev-vdW-DF2": 1.39}, {"member": "Ru", "note": "Its flat form's atoms differ in height by 1.3 Å, so that form isn't a level layer. A reacted structure lies 1.1 eV lower in r²SCAN+rVV10. Its own record lists doubts.", "r²SCAN+rVV10": 1.97, "PBEsol": 2.22, "rev-vdW-DF2": 2.23}, {"member": "Sb", "note": "Its flat form's atoms differ in height by 1.0 Å, so that form isn't a level layer.", "r²SCAN+rVV10": 1.71, "PBEsol": 2.07, "rev-vdW-DF2": 1.86}, {"member": "Sn", "note": "Its flat form's atoms differ in height by 1.4 Å, so that form isn't a level layer. Its own record lists doubts.", "r²SCAN+rVV10": 1.26, "PBEsol": 1.42, "rev-vdW-DF2": 1.37}, {"member": "Ta", "note": "A reacted structure lies 5.0 eV lower in r²SCAN+rVV10. Its own record lists doubts.", "r²SCAN+rVV10": 2.86}, {"member": "Ti", "note": "Its flat form's atoms differ in height by 1.1 Å, so that form isn't a level layer. A reacted structure lies 6.3 eV lower in r²SCAN+rVV10. Its own record lists doubts.", "r²SCAN+rVV10": 1.34, "PBEsol": 1.81, "rev-vdW-DF2": 1.62}, {"member": "W", "note": "Its flat form's atoms differ in height by 1.2 Å, so that form isn't a level layer. A reacted structure lies 4.4 eV lower in r²SCAN+rVV10. In PBEsol and rev-vdW-DF2 a structure is from another search. Its own record lists doubts.", "r²SCAN+rVV10": 2.82, "rev-vdW-DF2": 3.51}, {"member": "Zn", "r²SCAN+rVV10": 0.16, "PBEsol": 0.19, "rev-vdW-DF2": 0.05}], "agreement": {"margin": 0.04, "all methods": {"on_each_member's_sign": {"agree": 22, "disagree": 0}, "on_each_pair's_order": {"agree": 201, "disagree": 18, "too_close_to_tell": 12}}, "rev-vdW-DF2 against r²SCAN+rVV10": {"on_each_member's_sign": {"agree": 22, "disagree": 0}, "on_each_pair's_order": {"agree": 205, "disagree": 14, "too_close_to_tell": 12}, "mean_difference": 0.192, "mean_absolute_difference_as_percent_of_the_mean_size": 19.2, "mean_absolute_difference_in_changes_between_members_as_percent_of_their_mean_size": 43.3}, "PBEsol against r²SCAN+rVV10": {"on_each_member's_sign": {"agree": 21, "disagree": 0}, "on_each_pair's_order": {"agree": 185, "disagree": 15, "too_close_to_tell": 10}, "mean_difference": 0.264, "mean_absolute_difference_as_percent_of_the_mean_size": 27.1, "mean_absolute_difference_in_changes_between_members_as_percent_of_their_mean_size": 61.9}}}, {"quantity": "energy per atom over the bulk metal, in eV", "methods_and_checks": ["Slab DFT in our DFT code, on the lowest flat and heaped clusters that a search with learned potentials and DFT found. Each semilocal method relaxed those, and any hybrid's or VASP's values are single points. A positive binding is a gain. One that breaks or much stretches a bond of the slab counts as reacted, and is used only where no other was found, or where most clusters react. A cluster is heaped if an atom sits on top of others, or stands over 1.2 Å above one and clearly further from the slab, so an upright one counts. Any other is called flat, and can be tilted, puckered or even three-dimensional. Either may be a saddle. This method missed our own marks against measurements. In r²SCAN+rVV10, dimers' binding on metals had a median error of 47% (0.09 eV; always guessing the measured median gives 34%), too strong in 6 of 14, with the right sign in 10 of 11 changes over 0.1 eV. Lone atoms' binding, nearly all on metals, had a median error of 26% (0.53 eV; always guessing the measured median gives 15%), too strong in 21 of 26, with the right sign in 48 of 62 changes over 0.1 eV. Whether the flat cluster of six is the lower gave the observed wetting in 50 of 59 pairs, and wrongly said 'wets' in 9 and 'does not wet' in 0, while guessing that metals alone are wetted gets 50. No nitride, silica or passivated face was among these. The search can miss a form's lowest cluster, and the slab, its mesh or a sheet's cell can be too small. A search of twice the effort from another seed, on 25 random pairs whose surface mostly stays intact, ended over 0.1 eV lower for 8 of 129 structures and as much higher for 1 (by at most 1.2 eV, or 11% of that one's binding against free atoms). It found 6 forms that the first hadn't, and missed 3. With a denser mesh (and a metal one layer thicker) or a wider sheet, the binding per atom of 12 clusters of four against free atoms moved by at most 0.09 eV (2%). Heaped less flat moved by at most 0.11 eV (10% of its mean size), but for one case whose new search missed the lowest heap, by 2.0 eV."], "members": [{"member": "Ag", "note": "Its own record lists doubts.", "r²SCAN+rVV10": 1.81, "PBEsol": 1.77, "rev-vdW-DF2": 1.58}, {"member": "Al", "note": "A reacted structure lies 2.1 eV lower in r²SCAN+rVV10. Its own record lists doubts.", "r²SCAN+rVV10": 1.98, "PBEsol": 1.99, "rev-vdW-DF2": 1.76}, {"member": "Au", "note": "Its flat form's atoms differ in height by 1.3 Å, so that form isn't a level layer. Its own record lists doubts.", "r²SCAN+rVV10": 1.99, "PBEsol": 1.94, "rev-vdW-DF2": 1.76}, {"member": "Co", "note": "A reacted structure lies 2.0 eV lower in r²SCAN+rVV10. Its own record lists doubts.", "r²SCAN+rVV10": 3.0, "PBEsol": 3.19, "rev-vdW-DF2": 2.94}, {"member": "Cu", "note": "Its own record lists doubts.", "r²SCAN+rVV10": 2.23, "PBEsol": 2.22, "rev-vdW-DF2": 1.98}, {"member": "Fe", "note": "A reacted structure lies 1.5 eV lower in r²SCAN+rVV10. Its own record lists doubts.", "r²SCAN+rVV10": 3.0, "PBEsol": 3.23, "rev-vdW-DF2": 2.95}, {"member": "Ir", "note": "A reacted structure lies 0.4 eV lower in r²SCAN+rVV10. Its own record lists doubts.", "r²SCAN+rVV10": 4.1, "PBEsol": 4.28, "rev-vdW-DF2": 4.01}, {"member": "Mg", "note": "Its own record lists doubts.", "r²SCAN+rVV10": 1.36, "PBEsol": 1.33, "rev-vdW-DF2": 1.07}, {"member": "Mo", "note": "Its flat form's atoms differ in height by 1.0 Å, so that form isn't a level layer. A reacted structure lies 2.3 eV lower in r²SCAN+rVV10. Its own record lists doubts.", "r²SCAN+rVV10": 4.04, "PBEsol": 3.99, "rev-vdW-DF2": 3.84}, {"member": "Nb", "note": "A reacted structure lies 4.2 eV lower in r²SCAN+rVV10. Its own record lists doubts.", "r²SCAN+rVV10": 3.55, "PBEsol": 3.56, "rev-vdW-DF2": 3.46}, {"member": "Ni", "note": "Its flat form's atoms differ in height by 1.1 Å, so that form isn't a level layer. A reacted structure lies 1.7 eV lower in r²SCAN+rVV10. Its own record lists doubts.", "r²SCAN+rVV10": 2.7, "PBEsol": 2.75, "rev-vdW-DF2": 2.51}, {"member": "Pd", "note": "Its flat form's atoms differ in height by 1.6 Å, so that form isn't a level layer. A reacted structure lies 0.5 eV lower in r²SCAN+rVV10. Its own record lists doubts.", "r²SCAN+rVV10": 2.46, "PBEsol": 2.47, "rev-vdW-DF2": 2.28}, {"member": "Re", "note": "Its flat form's atoms differ in height by 1.4 Å, so that form isn't a level layer. A reacted structure lies 2.2 eV lower in r²SCAN+rVV10. Its own record lists doubts.", "r²SCAN+rVV10": 5.05, "PBEsol": 5.12, "rev-vdW-DF2": 4.84}, {"member": "Rh", "note": "Its flat form's atoms differ in height by 1.6 Å, so that form isn't a level layer. A reacted structure lies 0.6 eV lower in r²SCAN+rVV10. Its own record lists doubts.", "r²SCAN+rVV10": 3.31, "PBEsol": 3.54, "rev-vdW-DF2": 3.29}, {"member": "Ru", "note": "Its flat form's atoms differ in height by 1.3 Å, so that form isn't a level layer. A reacted structure lies 1.1 eV lower in r²SCAN+rVV10. Its own record lists doubts.", "r²SCAN+rVV10": 3.94, "PBEsol": 4.31, "rev-vdW-DF2": 4.06}, {"member": "Ta", "note": "A reacted structure lies 5.0 eV lower in r²SCAN+rVV10. Its own record lists doubts.", "r²SCAN+rVV10": 4.23, "PBEsol": 4.19, "rev-vdW-DF2": 4.06}, {"member": "Ti", "note": "Its flat form's atoms differ in height by 1.1 Å, so that form isn't a level layer. A reacted structure lies 6.3 eV lower in r²SCAN+rVV10. Its own record lists doubts.", "r²SCAN+rVV10": 2.59, "PBEsol": 2.66, "rev-vdW-DF2": 2.54}, {"member": "W", "note": "Its flat form's atoms differ in height by 1.2 Å, so that form isn't a level layer. A reacted structure lies 4.4 eV lower in r²SCAN+rVV10. In PBEsol and rev-vdW-DF2 a structure is from another search. Its own record lists doubts.", "r²SCAN+rVV10": 5.05, "PBEsol": 4.88, "rev-vdW-DF2": 4.62}, {"member": "Zn", "r²SCAN+rVV10": 1.37, "PBEsol": 1.33, "rev-vdW-DF2": 0.93}], "agreement": {"margin": 0.04, "all methods": {"on_each_member's_sign": {"agree": 19, "disagree": 0}, "on_each_pair's_order": {"agree": 161, "disagree": 4, "too_close_to_tell": 6}}, "PBEsol against r²SCAN+rVV10": {"on_each_member's_sign": {"agree": 19, "disagree": 0}, "on_each_pair's_order": {"agree": 162, "disagree": 3, "too_close_to_tell": 6}, "mean_difference": 0.0521, "mean_absolute_difference_as_percent_of_the_mean_size": 3.2, "mean_absolute_difference_in_changes_between_members_as_percent_of_their_mean_size": 10.8}, "rev-vdW-DF2 against r²SCAN+rVV10": {"on_each_member's_sign": {"agree": 19, "disagree": 0}, "on_each_pair's_order": {"agree": 163, "disagree": 2, "too_close_to_tell": 6}, "mean_difference": -0.173, "mean_absolute_difference_as_percent_of_the_mean_size": 6.1, "mean_absolute_difference_in_changes_between_members_as_percent_of_their_mean_size": 11.5}}}]}